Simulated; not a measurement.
{"material": "P-3m1 SnS₂(0001) on Pnnm RuSb₂(110)", "family": "junctions of semiconductors and insulators", "design": {"substrate": "RuSb2", "film": "SnS2", "fit": 1}, "method": "One abrupt interface between two stoichiometric slabs in vacuum, at 0 K, with the film strained to the substrate. Indices are on the axes of each space group's standard setting. Each crystal was relaxed beforehand in r²SCAN+rVV10 in VASP. The learned potential PET-MAD ranked its faces and endings, and with D3 chose the arrangement, and but for magnetic metals and some other magnets set the film's thinning and inner displacements and each slab's far face, which DFT holds as they are. r²SCAN+rVV10 in our DFT code (PAW, 480 eV, dipole correction) relaxed up to 6 Å on each side of the interface, and the same atoms of each slab alone, for up to three pairs of endings. The values are those of the pair with the highest work of separation less the cost of its two cuts, which is the potential's less what the bare slabs gain in DFT. Band edges are those of the unstrained bulk crystals in HSE06, plus any spin–orbit shift from r²SCAN in VASP, lined up by the atoms' potentials in each slab's middle, and followed to the interface along any field there.", "check_against_measurements": {"summary": "The valence offsets were compared with published measurements on 103 pairs, whatever face was measured, and the conduction offsets on 40, many of them derived from measured gaps. They were 0.91 and 0.93 eV off (root mean square). Half of the valence offsets were within 0.38 eV, but 19 missed by over 1 eV, and the worst by 3.9 eV. Sorted afterwards, those with a face that is said to be made neutral by a partly filled plane, or with a warning of a field, did no better than predicting no change, and those with a gap of over 6 eV were about 1.2 eV off. The work and the dipole are unchecked. About a fifth of the library was added after this comparison: most of its magnets, ordered alloys and semimetals, every crystal of over 24 atoms, and those with Pr, Nd or a noble gas.", "properties": {"valence offset": {"bar": "missed, with a mean error in a change of 0.92 eV, against a bar of 0.35 and 1.76 for predicting no change", "least_change_taken_as_resolved": "0.95 eV"}, "conduction offset": {"bar": "missed, with a mean error in a change of 0.70 eV, against a bar of 0.35 and 1.42 for predicting no change", "least_change_taken_as_resolved": "0.95 eV"}}}, "warnings": ["Nothing tests how far the two crystals would react in time, or whether this interface could be grown. Other faces, endings or oxygen contents can give very different values."], "caution": "Some of these results are doubtful; see the notes after them.", "substrate": {"formula": "RuSb2", "space_group": "Pnnm", "lattice_lengths_A": [5.96, 6.696, 3.201], "face": "(110)", "cells_in_the_ending": 1, "outer_planes_before_relaxing": "Sb, Sb at 1.3 Å, Ru₂ at 2.0 Å, Sb at 2.8 Å", "on_the_relaxed_bare_face": "each element's outermost atom lies at a depth of 0.0 Å for Sb and 1.6 Å for Ru", "hse06_gap_eV": 0.52, "r2scan_rvv10_gap_without_spin_orbit_coupling_eV": 0.17, "spin_orbit_coupling_included": true, "bare_ionisation_energy_eV": 4.92, "bare_electron_affinity_eV": 4.39}, "film": {"formula": "SnS2", "space_group": "P-3m1", "lattice_lengths_A": [3.664, 3.664, 5.928], "face": "(0001)", "cells_in_the_ending": 1, "outer_planes_before_relaxing": "S, Sn at 1.5 Å, S at 2.9 Å", "on_the_relaxed_bare_face": "each element's outermost atom lies at a depth of 0.0 Å for S and 1.5 Å for Sn", "note": "The lattice lengths are the unstrained crystal's, and the bare levels the strained film's.", "hse06_gap_eV": 2.28, "r2scan_rvv10_gap_without_spin_orbit_coupling_eV": 1.69, "spin_orbit_coupling_included": true, "bare_ionisation_energy_eV": 7.29, "bare_electron_affinity_eV": 5.0}, "fit": "5 cells of SnS₂(0001) on 2 of RuSb₂(110), with [1-100] along [001], in 57.4 Å² and 120 atoms; the film is strained by +0.9% and −2.1% in the plane and +0.8% along its normal", "values": {"valence_offset_eV": -1.39, "conduction_offset_eV": 0.37, "work_of_separation_J_per_m2": 0.35, "shortest_distance_across_A": 2.92, "interface_dipole_eV": 0.98, "alignment": "straddling (type I), with the lower conduction edge in RuSb₂ and the higher valence edge in RuSb₂"}, "standard_errors": {}, "definitions": {"valence_offset_eV": "The film's valence edge less the substrate's.", "conduction_offset_eV": "The film's conduction edge less the substrate's.", "work_of_separation_J_per_m2": "The energy to part the interface into two relaxed slabs, with the film still strained.", "shortest_distance_across_A": "The shortest distance between an atom of the substrate and one of the film.", "interface_dipole_eV": "How far joining raises the film's levels against the substrate's, from where a common vacuum level puts them."}, "search": ["the learned potential PET-MAD, with D3's dispersion, relaxed 32 placings, and has a work of separation of 0.44 J/m² for this one", "RuSb₂ ends, before relaxing and in one cell of its face, in Sb, Sb at 1.3 Å, Ru₂ at 2.0 Å, Sb at 2.8 Å", "SnS₂ ends, before relaxing and in one cell of its face, in S, Sn at 1.5 Å, S at 2.9 Å"], "other_endings": [], "bonding": "shortest distance across 2.92 Å (S–Sb, the film's atom first); contacts within 1.17 times their covalent radii and 0.7 Å of both atoms' shortest: none", "structure": {"cell_A": [[-6.402, 0.0, 0.0], [-3.201, -8.964, 0.0], [0.0, 0.0, 60.48]], "symbols": "Sb Sb Ru Ru Sb Sb Sb Sb Ru Ru Sb Sb Sb Sb Ru Ru Sb Sb Sb Sb Ru Ru Sb Sb Sb Sb Ru Ru Sb Sb Sb Sb Ru Ru Sb Sb Sb Sb Ru Ru Sb Sb Sb Sb Ru Ru Sb Sb Sb Sb Ru Ru Sb Sb Sb Sb Ru Ru Sb Sb S Sn S S Sn S S Sn S S Sn S S Sn S S Sn S S Sn S S Sn S S Sn S S Sn S S Sn S S Sn S S Sn S S Sn S S Sn S S Sn S S Sn S S Sn S S Sn S S Sn S", "substrate_atoms": 60, "positions_from_the_learned_potential_A": [[-6.4, -5.07, 7.93], [-4.8, -0.08, 8.88], [-6.4, -2.03, 9.65], [-4.8, -6.51, 9.56], [-4.8, -3.97, 10.46], [-6.4, -7.07, 11.62], [-6.4, -0.96, 12.02], [-4.8, -4.07, 13.29], [-6.4, -6.04, 14.07], [-4.8, -1.56, 14.07], [-4.8, -8.01, 14.86], [-6.4, -2.11, 16.12], [-6.4, -4.97, 16.48], [-4.8, -8.04, 17.74], [-6.4, -1.04, 18.53], [-4.8, -5.52, 18.53], [-4.8, -3.01, 19.31], [-6.4, -6.07, 20.57], [-6.4, -8.93, 20.93], [-4.8, -3.03, 22.19], [-6.4, -5.0, 22.98], [-4.8, -0.52, 22.98], [-4.8, -6.97, 23.76], [-6.4, -1.11, 25.04], [-6.39, -3.96, 25.43], [-4.85, -7.07, 26.6], [-3.2, -0.11, 27.37], [-4.8, -4.53, 27.52], [-4.79, -1.99, 28.22], [-6.43, -5.37, 29.37], [-3.2, -5.07, 7.93], [-1.6, -0.08, 8.88], [-3.2, -2.03, 9.65], [-8.0, -6.51, 9.56], [-1.6, -3.97, 10.46], [-3.2, -7.07, 11.62], [-3.2, -0.96, 12.02], [-1.6, -4.07, 13.29], [-3.2, -6.04, 14.07], [-1.6, -1.56, 14.07], [-8.0, -8.01, 14.86], [-3.2, -2.11, 16.12], [-3.2, -4.97, 16.48], [-8.0, -8.04, 17.74], [-3.2, -1.04, 18.53], [-8.0, -5.52, 18.53], [-1.6, -3.01, 19.31], [-3.2, -6.07, 20.57], [-3.2, -8.93, 20.93], [-1.6, -3.03, 22.19], [-3.2, -5.0, 22.98], [-1.6, -0.52, 22.98], [-8.0, -6.97, 23.76], [-3.2, -1.14, 25.02], [-3.21, -3.97, 25.41], [-7.94, -7.07, 26.59], [-6.39, -0.02, 27.4], [-8.0, -4.51, 27.47], [-1.59, -1.99, 28.19], [-3.17, -6.12, 28.99], [-6.36, -2.06, 52.55], [-5.29, -0.26, 51.08], [-1.03, -0.26, 49.6], [-6.34, -2.06, 46.59], [-5.27, -0.26, 45.12], [-1.0, -0.26, 43.64], [-6.34, -2.06, 40.61], [-5.27, -0.26, 39.14], [-1.0, -0.26, 37.67], [-6.32, -2.05, 34.68], [-5.26, -0.27, 33.23], [-0.99, -0.24, 31.7], [-3.16, -3.85, 52.55], [-2.09, -2.05, 51.08], [-4.23, -2.06, 49.6], [-3.14, -3.85, 46.59], [-2.07, -2.06, 45.12], [-4.2, -2.06, 43.64], [-3.14, -3.85, 40.61], [-2.07, -2.06, 39.14], [-4.2, -2.06, 37.67], [-3.08, -3.83, 34.69], [-2.05, -2.03, 33.18], [-4.2, -2.07, 31.7], [-3.16, -7.43, 52.55], [-2.09, -5.64, 51.08], [-4.23, -5.64, 49.6], [-3.14, -7.44, 46.59], [-2.07, -5.64, 45.12], [-4.2, -5.64, 43.64], [-3.14, -7.44, 40.61], [-2.07, -5.64, 39.14], [-4.2, -5.64, 37.67], [-3.12, -7.45, 34.72], [-8.42, -5.66, 33.29], [-4.15, -5.63, 31.79], [-6.36, -5.64, 52.55], [-5.29, -3.85, 51.08], [-7.43, -3.85, 49.6], [-6.34, -5.64, 46.59], [-5.27, -3.85, 45.12], [-7.41, -3.85, 43.64], [-6.34, -5.64, 40.61], [-5.27, -3.85, 39.14], [-7.41, -3.85, 37.67], [-6.3, -5.65, 34.7], [-5.22, -3.83, 33.27], [-7.35, -3.86, 31.72], [-3.16, -0.26, 52.55], [-5.29, -7.43, 51.08], [-7.43, -7.43, 49.6], [-3.14, -0.26, 46.59], [-5.27, -7.44, 45.12], [-7.41, -7.44, 43.64], [-3.14, -0.26, 40.61], [-5.27, -7.44, 39.14], [-7.41, -7.44, 37.67], [-3.12, -0.29, 34.69], [-5.24, -7.47, 33.27], [-7.39, -7.47, 31.76]], "relaxed_positions_A": [[-6.4, -5.07, 7.93], [-4.8, -0.08, 8.88], [-6.4, -2.03, 9.65], [-4.8, -6.51, 9.56], [-4.8, -3.97, 10.46], [-6.4, -7.07, 11.62], [-6.4, -0.96, 12.02], [-4.8, -4.07, 13.29], [-6.4, -6.04, 14.07], [-4.8, -1.56, 14.07], [-4.8, -8.01, 14.86], [-6.4, -2.11, 16.12], [-6.4, -4.97, 16.48], [-4.8, -8.04, 17.74], [-6.4, -1.04, 18.53], [-4.8, -5.52, 18.53], [-4.8, -3.01, 19.31], [-6.4, -6.07, 20.57], [-6.4, -8.93, 20.93], [-4.8, -3.03, 22.19], [-6.4, -5.0, 22.98], [-4.8, -0.52, 22.98], [-4.8, -6.97, 23.76], [-6.4, -1.08, 25.04], [-6.4, -3.95, 25.43], [-4.86, -7.06, 26.61], [-3.19, -0.11, 27.36], [-4.81, -4.51, 27.5], [-4.82, -1.97, 28.18], [-6.43, -5.35, 29.37], [-3.2, -5.07, 7.93], [-1.6, -0.08, 8.88], [-3.2, -2.03, 9.65], [-8.0, -6.51, 9.56], [-1.6, -3.97, 10.46], [-3.2, -7.07, 11.62], [-3.2, -0.96, 12.02], [-1.6, -4.07, 13.29], [-3.2, -6.04, 14.07], [-1.6, -1.56, 14.07], [-8.0, -8.01, 14.86], [-3.2, -2.11, 16.12], [-3.2, -4.97, 16.48], [-8.0, -8.04, 17.74], [-3.2, -1.04, 18.53], [-8.0, -5.52, 18.53], [-1.6, -3.01, 19.31], [-3.2, -6.07, 20.57], [-3.2, -8.93, 20.93], [-1.6, -3.03, 22.19], [-3.2, -5.0, 22.98], [-1.6, -0.52, 22.98], [-8.0, -6.97, 23.76], [-3.2, -1.14, 25.01], [-3.2, -3.98, 25.41], [-7.94, -7.07, 26.6], [-6.4, 0.02, 27.4], [-7.99, -4.5, 27.47], [-1.61, -1.98, 28.23], [-3.18, -6.14, 28.95], [-6.35, -2.06, 52.62], [-5.28, -0.26, 51.15], [-1.01, -0.26, 49.68], [-6.32, -2.06, 46.66], [-5.26, -0.27, 45.19], [-0.99, -0.27, 43.72], [-6.32, -2.06, 40.69], [-5.26, -0.27, 39.22], [-0.99, -0.27, 37.74], [-6.33, -2.06, 34.69], [-5.25, -0.27, 33.23], [-0.97, -0.24, 31.71], [-3.15, -3.85, 52.62], [-2.08, -2.06, 51.15], [-4.21, -2.06, 49.68], [-3.12, -3.85, 46.66], [-2.06, -2.06, 45.19], [-4.19, -2.06, 43.72], [-3.12, -3.85, 40.69], [-2.06, -2.06, 39.22], [-4.19, -2.06, 37.74], [-3.07, -3.84, 34.7], [-2.05, -2.03, 33.2], [-4.17, -2.07, 31.71], [-3.15, -7.44, 52.62], [-2.08, -5.64, 51.15], [-4.21, -5.64, 49.68], [-3.12, -7.44, 46.66], [-2.06, -5.64, 45.19], [-4.19, -5.64, 43.72], [-3.12, -7.44, 40.69], [-2.06, -5.64, 39.22], [-4.19, -5.64, 37.74], [-3.13, -7.44, 34.71], [-8.42, -5.66, 33.25], [-4.16, -5.61, 31.78], [-6.35, -5.64, 52.62], [-5.28, -3.85, 51.15], [-7.41, -3.85, 49.68], [-6.32, -5.64, 46.66], [-5.26, -3.85, 45.19], [-7.39, -3.85, 43.72], [-6.32, -5.64, 40.69], [-5.26, -3.85, 39.22], [-7.39, -3.85, 37.74], [-6.32, -5.66, 34.7], [-5.22, -3.83, 33.27], [-7.34, -3.85, 31.7], [-3.15, -0.26, 52.62], [-5.28, -7.44, 51.15], [-7.41, -7.44, 49.68], [-3.12, -0.27, 46.66], [-5.26, -7.44, 45.19], [-7.39, -7.44, 43.72], [-3.12, -0.27, 40.69], [-5.26, -7.44, 39.22], [-7.39, -7.44, 37.74], [-3.11, -0.28, 34.71], [-5.25, -7.46, 33.24], [-7.39, -7.48, 31.74]], "largest_force_eV_per_A": 0.038}, "notes_on_the_results": {"warnings": ["Alone, the slab of RuSb₂ has states deep in its gap, as a face that isn't fully reconstructed does. Its bare levels, the dipole and the work may therefore be far from a real surface's, and so may the line-up where the crystals hardly bond.", "The joined cell has next to no gap in r²SCAN, so the offsets depend on how the states there are filled.", "The joined cell has rearranged, moving an atom of Sb in RuSb₂ by 1.2 Å, and another search could end elsewhere."]}, "run_times": ["structure search with the learned potential PET-MAD and D3 (120 atoms): 223 s on 16 vCPUs (AMD EPYC).", "r²SCAN+rVV10 potentials and edges of a bulk crystal in our DFT code, 2 runs (3 to 6 atoms): 4 to 5 s each on 16 vCPUs (AMD EPYC).", "HSE06 band edges of a bulk crystal in our DFT code, 2 runs (3 to 6 atoms): 7 to 38 s each on 16 vCPUs (Intel Xeon).", "r²SCAN+rVV10 relaxation of a slab in our DFT code, 3 runs (60 to 120 atoms): 37 to 721 s each on 16 vCPUs (Intel Xeon).", "r²SCAN+rVV10 single point of a slab in our DFT code, 3 runs (60 to 120 atoms): 62 to 560 s each on 16 vCPUs (Intel Xeon)."]}